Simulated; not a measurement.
{"property": "ideal tensile strength", "host": "W", "host_structure": "bcc", "load": "tension along [1 0 0]", "guest": "Se on 1 of 16 W sites", "cell": "W15Se", "series": ["The ideal strength of bcc W in tension along [1 0 0], with a guest on 1 of 16 W sites", "The ideal strength of bcc W in tension along [1 0 0], by its share of Se on W sites"], "definition": "The crystal is stretched along [1 0 0], which is z, with its atoms and the other five stresses relaxed. The x axis is along [0 1 0]. The guests form an ordered, neutral superlattice, whether or not so much would dissolve. Its planes of guests can set the peak, so a random solution's strength may be quite different. The ideal strength is the first peak of the true stress against the engineering strain, along a path that keeps the cell's periodicity and the symmetry that the load leaves. It is an upper bound for a crystal with no defects, and real ones usually fail far below it.", "method": "r²SCAN, PBEsol and RPBE each relaxed the crystal and followed its own path, in VASP 6.6.1 (a patched build), in a cell of 16 atoms with 432 k-points and Methfessel–Paxton smearing of 0.2 eV. All values are from plane waves to 600 eV and the PAW datasets W_sv_GW and Se_GW. Stresses were corrected for the basis's Pulay stress. An optimiser of ours relaxed whatever the load's symmetry leaves free, until what was left should change the stress by about 1% or 0.02 GPa, though a point, even the peak, can be some 6% high where the crystal is about to give way. The highest point was then nudged, within that symmetry, and relaxed again more tightly. A fall of under 2% or 0.12 GPa isn't counted as a peak. The peak is the highest calculated point, so its strain can be off by half a step, and its stress can be about 2% low. The runs had no spin, and at the highest stress a start from parallel moments found no lower state. With no load, the cell was also relaxed from a shake, which found nothing over 0.015 eV lower. The pure host's path, on its own usual k-mesh, was tested near its highest stress, and further back if it was unstable there. The test took the phonons by finite displacements (Phonopy), at the 32 wavevectors of a supercell of 32 atoms with 216 k-points, and long waves in every direction from the elastic constants under that stress. It misses instabilities at other wavevectors, and any that has healed by that strain. Wavevectors are in the conventional cell's reciprocal vectors. There is no spin–orbit coupling, zero-point motion or temperature.", "known_errors": "Values of this sort haven't been checked against measurements. In a sample of cases, a finer k-mesh with less smearing moved most peaks by under 1%, but several metals' by up to 7%. Where a curve pauses, the mesh can also decide whether that pause counts as the first peak, and so change the value severalfold. Single points in a second code, our DFT code, on the same structures gave most peak stresses within 2%, and all over 1 GPa within 6%. A metal's first slope is less certain than its peak. In tests of a metal with a guest, the finer mesh moved changes from the pure host of under 20% by up to 2 percentage points, so a smaller change means little.", "peak_stress_GPa": {"r2SCAN": 26.6, "PBEsol": 25.1, "RPBE": 22.9}, "agreement": "The methods span 3.7 GPa, or 15% of their mean size.", "strain_at_the_peak_percent": {"r2SCAN": 15.0, "PBEsol": 13.4, "RPBE": 14.0}, "how_the_path_ends": {"r2SCAN, PBEsol and RPBE": "The stress passes through a smooth peak."}, "earlier_instability": "Whether a distortion that the path forbids sets in earlier wasn't tested. In r²SCAN, in the pure host, no tested phonon or long wave is clearly unstable at a strain of 12.5%, where the stress is 96% of its highest.", "pure_host_peak_stress_on_the_same_k_points_GPa": {"r2SCAN": 32.3, "PBEsol": 29.8, "RPBE": 27.4}, "change_from_the_pure_host_percent": {"r2SCAN": -17.6, "PBEsol": -15.8, "RPBE": -16.4}, "agreement_on_the_change": "The methods agree on the sign. They span 1.8 percentage points, or 11% of their mean size.", "unstrained_crystal": {"space_group": "Pm-3m (221)", "conventional_cell_to_which_the_indices_refer_as_a_mean_over_the_supercell": {"r2SCAN": {"a_ang": 3.166}, "PBEsol": {"a_ang": 3.153}, "RPBE": {"a_ang": 3.196}}, "volume_that_the_guest_adds_good_to_about_1_r2SCAN_ang3": -0.2, "structure_r2SCAN": {"cell_ang": [[0.0, 6.332, 0.0], [6.332, 0.0, 0.0], [0.0, 0.0, -6.332]], "atoms_ang": ["W 1.588 4.744 -4.744", "W 4.744 1.588 -4.744", "W 0.000 0.000 -3.166", "W 1.588 1.588 -1.588", "W 3.166 0.000 0.000", "W 0.000 3.166 0.000", "W 1.588 1.588 -4.744", "W 3.166 3.166 -3.166", "W 4.744 1.588 -1.588", "W 1.588 4.744 -1.588", "W 3.166 3.166 0.000", "W 4.744 4.744 -4.744", "W 0.000 3.166 -3.166", "W 3.166 0.000 -3.166", "W 4.744 4.744 -1.588", "Se 0.000 0.000 0.000"]}}, "path_r2SCAN": {"columns": ["strain_percent", "stress_GPa", "energy_meV_per_atom", "volume_change_percent", "strain_along_x_percent", "strain_along_y_percent", "the_W–W_bond_that_stretches_most_ang"], "rows": ["0.0 | 0.01 | 0.0 | 0.0 | 0.0 | 0.0 | 3.175", "1.0 | 3.55 | 1.8 | 0.4 | -0.3 | -0.3 | 3.209", "2.5 | 8.44 | 10.6 | 1.0 | -0.7 | -0.7 | 3.26", "5.0 | 15.2 | 39.6 | 1.9 | -1.5 | -1.5 | 3.346", "7.5 | 20.3 | 82.2 | 2.7 | -2.2 | -2.2 | 3.432", "10.0 | 23.8 | 134.2 | 3.5 | -3.0 | -3.0 | 3.521", "12.5 | 25.9 | 191.7 | 4.0 | -3.8 | -3.8 | 3.607", "15.0 | 26.6 | 251.7 | 4.4 | -4.7 | -4.7 | 3.691", "16.2 | 26.2 | 281.3 | 4.5 | -5.2 | -5.2 | 3.732", "17.5 | 25.1 | 309.6 | 4.5 | -5.7 | -5.7 | 3.772"]}, "path_PBEsol_strain_percent_and_stress_GPa": "0.0 0.01; 1.0 3.41; 2.5 8.1; 5.0 14.7; 7.5 19.9; 10.0 23.3; 12.5 24.9; 13.4 25.1; 15.0 24.7; 17.5 22.1", "path_RPBE_strain_percent_and_stress_GPa": "0.0 0.0; 1.0 3.17; 2.5 7.51; 5.0 13.5; 7.5 18.0; 10.0 21.0; 12.5 22.6; 14.0 22.9; 15.0 22.8; 16.2 22.1; 17.5 20.8", "at_the_highest_stress_r2SCAN": {"space_group": "P4/mmm (123)", "stresses_xx_yy_zz_yz_xz_xy_GPa_tension_positive": [-0.01, -0.01, 26.6, 0.0, 0.0, 0.0], "bonds_in_the_cell_with_their_lengths_unstrained_and_here_ang": ["4 W–W: 3.18 to 3.69", "2 W–Se: 3.17 to 3.64", "6 W–W: 3.17 to 3.64", "4 W–W: 3.16 to 3.59", "24 W–W: 2.74 to 2.82", "8 W–Se: 2.75 to 2.82", "8 W–W: 2.73 to 2.78", "2 more sets", "4 W–Se: 3.17 to 3.02", "8 W–W: 3.16 to 3.01", "8 W–W: 3.18 to 3.02"], "structure": {"cell_ang": [[0.0, 6.034, 0.0], [6.034, 0.0, 0.0], [0.0, 0.0, -7.282]], "atoms_ang": ["W 1.512 4.522 -5.436", "W 4.522 1.512 -5.436", "W 0.000 0.000 -3.641", "W 1.512 1.512 -1.846", "W 3.017 0.000 0.000", "W 0.000 3.017 0.000", "W 1.512 1.512 -5.436", "W 3.017 3.017 -3.641", "W 4.522 1.512 -1.846", "W 1.512 4.522 -1.846", "W 3.017 3.017 0.000", "W 4.522 4.522 -5.436", "W 0.000 3.017 -3.641", "W 3.017 0.000 -3.641", "W 4.522 4.522 -1.846", "Se 0.000 0.000 0.000"]}}, "run_times": ["r²SCAN relaxation of the crystal, in VASP, 2 runs (1 atoms): 32 to 237 s each on 16 vCPUs (AMD EPYC).", "r²SCAN relaxations of the crystal with its guest, in VASP, 2 runs (16 atoms): 1,853 to 3,495 s each on 32 vCPUs (AMD EPYC).", "r²SCAN relaxations along the path, in VASP, 3 runs (16 atoms): 1,207 to 1,769 s each on 32 vCPUs (AMD EPYC).", "r²SCAN relaxations along the path, in VASP, 2 runs (1 atoms): 268 to 558 s each on 16 vCPUs (AMD EPYC, Intel Xeon).", "r²SCAN phonons and stiffness of the unstrained crystal, in VASP (32 atoms): 3,227 s on 32 vCPUs (AMD EPYC).", "r²SCAN phonons and stiffness of the strained crystal, in VASP (32 atoms): 3,021 s on 32 vCPUs (AMD EPYC).", "r²SCAN single point at the peak, and a trial of moments, in VASP (16 atoms): 919 s on 32 vCPUs (AMD EPYC).", "PBEsol relaxation of the crystal, in VASP (16 atoms): 586 s on 32 vCPUs (AMD EPYC).", "PBEsol relaxations along the path, in VASP, 2 runs (16 atoms): 1,355 to 1,771 s each on 32 vCPUs (AMD EPYC).", "PBEsol relaxation of the crystal, in VASP (1 atoms): 34 s on 16 vCPUs (Intel Xeon).", "PBEsol relaxations along the path, in VASP (1 atoms): 265 s on 16 vCPUs (AMD EPYC).", "RPBE relaxation of the crystal, in VASP (16 atoms): 214 s on 32 vCPUs (AMD EPYC).", "RPBE relaxations along the path, in VASP, 2 runs (16 atoms): 1,155 to 1,236 s each on 32 vCPUs (AMD EPYC, Intel Xeon).", "RPBE relaxation of the crystal, in VASP (1 atoms): 74 s on 16 vCPUs (AMD EPYC).", "RPBE relaxations along the path, in VASP (1 atoms): 141 s on 16 vCPUs (Intel Xeon)."]}